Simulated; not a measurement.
{"material": "I-42d CuInSe₂(101) on P6₃/mmc WSe₂(0001)", "family": "junctions of semiconductors and insulators", "design": {"substrate": "WSe2", "film": "CuInSe2", "fit": 1}, "method": "One abrupt interface between two stoichiometric slabs in vacuum, at 0 K, with the film strained to the substrate. Indices are on the axes of each space group's standard setting. Each crystal was relaxed beforehand in r²SCAN+rVV10 in VASP. The learned potential PET-MAD ranked its faces and endings, and with D3 chose the arrangement, and but for magnetic metals and some other magnets set the film's thinning and inner displacements and each slab's far face, which DFT holds as they are. r²SCAN+rVV10 in our DFT code (PAW, 480 eV, dipole correction) relaxed up to 6 Å on each side of the interface, and the same atoms of each slab alone, for up to three pairs of endings. The values are those of the pair with the highest work of separation less the cost of its two cuts, which is the potential's less what the bare slabs gain in DFT. Band edges are those of the unstrained bulk crystals in HSE06, plus any spin–orbit shift from r²SCAN in VASP, lined up by the atoms' potentials in each slab's middle, and followed to the interface along any field there.", "check_against_measurements": {"summary": "The valence offsets were compared with published measurements on 103 pairs, whatever face was measured, and the conduction offsets on 40, many of them derived from measured gaps. They were 0.91 and 0.93 eV off (root mean square). Half of the valence offsets were within 0.38 eV, but 19 missed by over 1 eV, and the worst by 3.9 eV. Sorted afterwards, those with a face that is said to be made neutral by a partly filled plane, or with a warning of a field, did no better than predicting no change, and those with a gap of over 6 eV were about 1.2 eV off. The work and the dipole are unchecked. About a fifth of the library was added after this comparison: most of its magnets, ordered alloys and semimetals, every crystal of over 24 atoms, and those with Pr, Nd or a noble gas.", "properties": {"valence offset": {"bar": "missed, with a mean error in a change of 0.92 eV, against a bar of 0.35 and 1.76 for predicting no change", "least_change_taken_as_resolved": "0.95 eV"}, "conduction offset": {"bar": "missed, with a mean error in a change of 0.70 eV, against a bar of 0.35 and 1.42 for predicting no change", "least_change_taken_as_resolved": "0.95 eV"}}}, "known_limit": "Our DFT code often warns that a k-mesh, which is shifted off Γ, lacks the crystal's symmetry. For 107 bulk crystals with that warning, the HSE06 gaps were within 0.1 eV of VASP's. Its effect on the slabs is untested.", "warnings": ["Nothing tests how far the two crystals would react in time, or whether this interface could be grown. Other faces, endings or oxygen contents can give very different values."], "caution": "Some of these results are doubtful; see the notes after them.", "substrate": {"formula": "WSe2", "space_group": "P6_3/mmc", "lattice_lengths_A": [3.299, 3.299, 13.083], "face": "(0001)", "cells_in_the_ending": 1, "outer_planes_before_relaxing": "Se, W at 1.7 Å", "on_the_relaxed_bare_face": "each element's outermost atom lies at a depth of 0.0 Å for Se and 1.7 Å for W", "hse06_gap_eV": 1.42, "r2scan_rvv10_gap_without_spin_orbit_coupling_eV": 1.12, "spin_orbit_coupling_included": true, "bare_ionisation_energy_eV": 5.12, "bare_electron_affinity_eV": 3.7}, "film": {"formula": "CuInSe2", "space_group": "I-42d", "lattice_lengths_A": [5.786, 5.786, 11.613], "face": "(101)", "cells_in_the_ending": 1, "outer_planes_before_relaxing": "Se, In at 0.8 Å, Se at 1.5 Å, In at 2.1 Å", "on_the_relaxed_bare_face": "each element's outermost atom lies at a depth of 0.0 Å for Se, 1.4 Å for In and 3.2 Å for Cu", "note": "The lattice lengths are the unstrained crystal's, and the bare levels the strained film's.", "hse06_gap_eV": 0.74, "r2scan_rvv10_gap_without_spin_orbit_coupling_eV": 0.03, "spin_orbit_coupling_included": true, "bare_ionisation_energy_eV": 5.66, "bare_electron_affinity_eV": 4.91}, "fit": "2 cells of CuInSe₂(101) on 8 of WSe₂(0001), with [010] along [1-100], in 75.4 Å² and 176 atoms; the film is strained by +1.7% and −1.2% in the plane and +0.0% along its normal", "values": {"valence_offset_eV": -0.49, "conduction_offset_eV": -1.17, "work_of_separation_J_per_m2": 0.22, "shortest_distance_across_A": 3.41, "interface_dipole_eV": 0.05, "alignment": "staggered (type II), with the lower conduction edge in CuInSe₂ and the higher valence edge in WSe₂"}, "standard_errors": {"valence_offset_eV": 0.27, "conduction_offset_eV": 0.27, "interface_dipole_eV": 0.24, "shortest_distance_across_A": 0.44}, "definitions": {"valence_offset_eV": "The film's valence edge less the substrate's.", "conduction_offset_eV": "The film's conduction edge less the substrate's.", "work_of_separation_J_per_m2": "The energy to part the interface into two relaxed slabs, with the film still strained.", "shortest_distance_across_A": "The shortest distance between an atom of the substrate and one of the film.", "interface_dipole_eV": "How far joining raises the film's levels against the substrate's, from where a common vacuum level puts them.", "standard_errors": "Rough allowances for tied endings, a field in a slab, charge in r²SCAN's bands or a semimetal's gap on the k-mesh. They aren't statistical, and leave out the method's own error."}, "search": ["the learned potential PET-MAD, with D3's dispersion, relaxed 32 placings of 2 pairs of endings, and has a work of separation of 0.24 J/m² for this one", "WSe₂ ends, before relaxing and in one cell of its face, in Se, W at 1.7 Å", "CuInSe₂ ends, before relaxing and in one cell of its face, in Se, In at 0.8 Å, Se at 1.5 Å, In at 2.1 Å"], "other_endings": ["in the same DFT with CuInSe₂ ending in Cu, Se at 0.6 Å, Cu at 1.3 Å, Se at 1.8 Å, which ranks 0.00 J/m² behind: valence offset −0.13 eV, conduction offset −0.81 eV, dipole +0.33 eV and work of separation 0.21 J/m², with a bare ionisation energy of 5.58 eV for CuInSe₂ and Cu–Se nearest across (its joined cell's furthest atom, of Cu, moved 1.11 Å; less sure, for a rearranged bare slab)", "another pair of endings ties with the first, in this ranking or in the potential's alone, so its values could have come first"], "bonding": "shortest distance across 3.41 Å (Se–Se, the film's atom first); contacts within 1.17 times their covalent radii and 0.7 Å of both atoms' shortest: none", "structure": {"cell_A": [[0.0, 5.715, 0.0], [-13.197, 0.0, 0.0], [0.0, 0.0, 64.8]], "symbols": "Se W Se Se W Se Se W Se Se W Se Se W Se Se W Se Se W Se Se W Se Se W Se Se W Se Se W Se Se W Se Se W Se Se W Se Se W Se Se W Se Se W Se Se W Se Se W Se Se W Se Se W Se Se W Se Se W Se Se W Se Se W Se Se W Se Se W Se Se W Se Se W Se Se W Se Se W Se Se W Se Cu Se Cu Se In Se In Se Cu Se Cu Se In Se In Se Cu Se Cu Se In Se In Se Cu Se Cu Se In Se In Se Cu Se Cu Se In Se In Se Cu Se Cu Se In Se In Se Cu Se Cu Se In Se In Se Cu Se Cu Se In Se In Se Cu Se Cu Se In Se In Se Cu Se Cu Se In Se In Se", "substrate_atoms": 96, "positions_from_the_learned_potential_A": [[-8.24, 0.95, 6.84], [-9.89, 1.9, 8.51], [-8.24, 0.95, 10.17], [-9.9, 1.9, 13.48], [-8.25, 0.95, 15.15], [-9.9, 1.9, 16.82], [-8.25, 0.95, 20.03], [-9.9, 1.9, 21.69], [-8.25, 0.95, 23.36], [-9.92, 1.86, 26.67], [-8.28, 0.9, 28.33], [-9.92, 1.86, 30.0], [-9.89, 3.8, 6.84], [-11.54, 4.76, 8.51], [-9.89, 3.8, 10.17], [-11.55, 4.76, 13.48], [-9.9, 3.81, 15.15], [-11.55, 4.76, 16.82], [-9.9, 3.81, 20.03], [-11.55, 4.76, 21.69], [-9.9, 3.81, 23.36], [-11.57, 4.72, 26.67], [-9.92, 3.76, 28.33], [-11.56, 4.71, 29.99], [-4.94, 0.95, 6.84], [-6.59, 1.9, 8.51], [-4.95, 0.95, 10.17], [-6.6, 1.9, 13.48], [-4.95, 0.95, 15.15], [-6.6, 1.9, 16.82], [-4.95, 0.95, 20.03], [-6.6, 1.9, 21.69], [-4.95, 0.95, 23.36], [-6.62, 1.86, 26.67], [-4.97, 0.91, 28.33], [-6.63, 1.85, 29.99], [-6.59, 3.8, 6.84], [-8.24, 4.76, 8.51], [-6.59, 3.8, 10.17], [-8.25, 4.76, 13.48], [-6.6, 3.81, 15.15], [-8.25, 4.76, 16.82], [-6.6, 3.81, 20.03], [-8.25, 4.76, 21.69], [-6.6, 3.81, 23.36], [-8.27, 4.72, 26.67], [-6.62, 3.77, 28.34], [-8.27, 4.71, 30.0], [-1.64, 0.95, 6.84], [-3.3, 1.9, 8.51], [-1.65, 0.95, 10.17], [-3.3, 1.9, 13.48], [-1.65, 0.95, 15.15], [-3.3, 1.9, 16.82], [-1.65, 0.95, 20.03], [-3.3, 1.9, 21.69], [-1.65, 0.95, 23.36], [-3.32, 1.87, 26.67], [-1.68, 0.92, 28.34], [-3.33, 1.87, 30.0], [-3.29, 3.8, 6.84], [-4.95, 4.76, 8.51], [-3.3, 3.8, 10.17], [-4.95, 4.76, 13.48], [-3.3, 3.81, 15.15], [-4.95, 4.76, 16.82], [-3.3, 3.81, 20.03], [-4.95, 4.76, 21.69], [-3.3, 3.81, 23.36], [-4.97, 4.72, 26.67], [-3.32, 3.77, 28.34], [-4.97, 4.73, 30.0], [-11.54, 0.95, 6.84], [-13.19, 1.9, 8.51], [-11.54, 0.95, 10.17], [-13.2, 1.9, 13.48], [-11.55, 0.95, 15.15], [-13.2, 1.9, 16.82], [-11.55, 0.95, 20.03], [-13.2, 1.9, 21.69], [-11.55, 0.95, 23.36], [-0.03, 1.87, 26.67], [-11.57, 0.91, 28.33], [-0.02, 1.88, 29.99], [-13.19, 3.8, 6.84], [-1.65, 4.76, 8.51], [-13.19, 3.8, 10.17], [-1.65, 4.76, 13.48], [-0.0, 3.81, 15.15], [-1.65, 4.76, 16.82], [-0.0, 3.81, 20.03], [-1.65, 4.76, 21.69], [-0.0, 3.81, 23.36], [-1.68, 4.73, 26.67], [-0.03, 3.77, 28.33], [-1.67, 4.72, 30.01], [-3.31, 1.88, 57.19], [-1.9, 3.47, 57.96], [-0.59, 2.16, 56.59], [-11.37, 3.16, 56.42], [-2.6, 4.63, 55.77], [-0.67, 0.53, 54.94], [-11.82, 4.7, 54.36], [-3.22, 3.3, 53.57], [-1.35, 1.87, 53.07], [-12.57, 3.11, 52.43], [-3.99, 4.73, 51.78], [-2.09, 0.43, 51.29], [-0.03, 4.73, 50.48], [-11.25, 0.61, 49.84], [-2.68, 1.87, 49.19], [-0.63, 3.29, 48.38], [-11.92, 1.87, 47.89], [-3.35, 0.26, 47.24], [-1.37, 4.73, 46.6], [-12.66, 0.43, 46.1], [-4.01, 1.87, 45.3], [-2.03, 3.47, 44.65], [-0.06, 1.87, 44.01], [-11.2, 3.29, 43.2], [-2.7, 4.73, 42.71], [-0.72, 0.26, 42.06], [-11.94, 4.73, 41.42], [-3.44, 3.29, 40.92], [-1.38, 1.87, 40.12], [-12.6, 3.47, 39.47], [-4.03, 4.73, 38.83], [-1.99, 0.43, 38.03], [-0.06, 4.76, 37.51], [-11.27, 0.28, 36.88], [-2.82, 1.7, 36.14], [-0.87, 3.17, 35.87], [-11.92, 1.92, 34.92], [-3.5, 0.71, 34.06], [-1.33, 5.15, 34.33], [-12.56, 0.31, 33.05], [-9.9, 4.74, 57.19], [-8.5, 0.61, 57.96], [-7.19, 5.01, 56.59], [-4.77, 0.31, 56.42], [-9.2, 1.77, 55.77], [-7.27, 3.38, 54.94], [-5.22, 1.84, 54.36], [-9.82, 0.45, 53.57], [-7.95, 4.73, 53.07], [-5.97, 0.26, 52.43], [-10.59, 1.88, 51.78], [-8.69, 3.29, 51.29], [-6.63, 1.87, 50.48], [-4.66, 3.47, 49.84], [-9.28, 4.73, 49.19], [-7.23, 0.43, 48.38], [-5.33, 4.73, 47.89], [-9.95, 3.11, 47.24], [-7.97, 1.88, 46.6], [-6.06, 3.29, 46.1], [-10.6, 4.73, 45.3], [-8.63, 0.61, 44.65], [-6.65, 4.73, 44.01], [-4.6, 0.43, 43.2], [-9.3, 1.87, 42.71], [-7.32, 3.11, 42.06], [-5.34, 1.88, 41.42], [-10.04, 0.43, 40.92], [-7.98, 4.73, 40.12], [-6.01, 0.61, 39.47], [-10.63, 1.87, 38.83], [-8.6, 3.29, 38.02], [-6.67, 1.91, 37.52], [-4.68, 3.14, 36.88], [-9.41, 4.55, 36.11], [-7.47, 0.33, 35.86], [-5.32, 4.8, 34.93], [-10.11, 3.56, 34.04], [-7.91, 2.32, 34.33], [-5.98, 3.23, 33.03]], "relaxed_positions_A": [[-8.24, 0.95, 6.84], [-9.89, 1.9, 8.51], [-8.24, 0.95, 10.17], [-9.9, 1.9, 13.48], [-8.25, 0.95, 15.15], [-9.9, 1.9, 16.82], [-8.25, 0.95, 20.03], [-9.9, 1.9, 21.69], [-8.25, 0.95, 23.36], [-9.92, 1.87, 26.64], [-8.28, 0.91, 28.31], [-9.92, 1.87, 29.98], [-9.89, 3.8, 6.84], [-11.54, 4.76, 8.51], [-9.89, 3.8, 10.17], [-11.55, 4.76, 13.48], [-9.9, 3.81, 15.15], [-11.55, 4.76, 16.82], [-9.9, 3.81, 20.03], [-11.55, 4.76, 21.69], [-9.9, 3.81, 23.36], [-11.57, 4.73, 26.64], [-9.92, 3.77, 28.31], [-11.56, 4.72, 29.97], [-4.94, 0.95, 6.84], [-6.59, 1.9, 8.51], [-4.95, 0.95, 10.17], [-6.6, 1.9, 13.48], [-4.95, 0.95, 15.15], [-6.6, 1.9, 16.82], [-4.95, 0.95, 20.03], [-6.6, 1.9, 21.69], [-4.95, 0.95, 23.36], [-6.62, 1.87, 26.65], [-4.97, 0.92, 28.31], [-6.63, 1.86, 29.97], [-6.59, 3.8, 6.84], [-8.24, 4.76, 8.51], [-6.59, 3.8, 10.17], [-8.25, 4.76, 13.48], [-6.6, 3.81, 15.15], [-8.25, 4.76, 16.82], [-6.6, 3.81, 20.03], [-8.25, 4.76, 21.69], [-6.6, 3.81, 23.36], [-8.27, 4.72, 26.65], [-6.62, 3.78, 28.32], [-8.27, 4.72, 29.99], [-1.64, 0.95, 6.84], [-3.3, 1.9, 8.51], [-1.65, 0.95, 10.17], [-3.3, 1.9, 13.48], [-1.65, 0.95, 15.15], [-3.3, 1.9, 16.82], [-1.65, 0.95, 20.03], [-3.3, 1.9, 21.69], [-1.65, 0.95, 23.36], [-3.32, 1.87, 26.65], [-1.67, 0.92, 28.32], [-3.32, 1.87, 29.99], [-3.29, 3.8, 6.84], [-4.95, 4.76, 8.51], [-3.3, 3.8, 10.17], [-4.95, 4.76, 13.48], [-3.3, 3.81, 15.15], [-4.95, 4.76, 16.82], [-3.3, 3.81, 20.03], [-4.95, 4.76, 21.69], [-3.3, 3.81, 23.36], [-4.97, 4.73, 26.65], [-3.32, 3.78, 28.32], [-4.97, 4.73, 29.98], [-11.54, 0.95, 6.84], [-13.19, 1.9, 8.51], [-11.54, 0.95, 10.17], [-13.2, 1.9, 13.48], [-11.55, 0.95, 15.15], [-13.2, 1.9, 16.82], [-11.55, 0.95, 20.03], [-13.2, 1.9, 21.69], [-11.55, 0.95, 23.36], [-0.02, 1.87, 26.64], [-11.57, 0.92, 28.31], [-0.02, 1.89, 29.97], [-13.19, 3.8, 6.84], [-1.65, 4.76, 8.51], [-13.19, 3.8, 10.17], [-1.65, 4.76, 13.48], [0.0, 3.81, 15.15], [-1.65, 4.76, 16.82], [0.0, 3.81, 20.03], [-1.65, 4.76, 21.69], [0.0, 3.81, 23.36], [-1.68, 4.74, 26.65], [-0.02, 3.78, 28.3], [-1.67, 4.73, 29.98], [-3.3, 1.88, 57.2], [-1.89, 3.47, 57.97], [-0.59, 2.16, 56.6], [-11.36, 3.16, 56.44], [-2.59, 4.63, 55.78], [-0.66, 0.53, 54.96], [-11.82, 4.7, 54.38], [-3.21, 3.3, 53.58], [-1.34, 1.87, 53.09], [-12.56, 3.11, 52.44], [-3.99, 4.73, 51.79], [-2.08, 0.43, 51.3], [-0.02, 4.73, 50.49], [-11.25, 0.61, 49.85], [-2.67, 1.87, 49.2], [-0.62, 3.29, 48.4], [-11.92, 1.87, 47.9], [-3.34, 0.26, 47.26], [-1.36, 4.73, 46.61], [-12.65, 0.43, 46.12], [-4.0, 1.88, 45.31], [-2.02, 3.47, 44.67], [-0.05, 1.87, 44.02], [-11.19, 3.29, 43.21], [-2.69, 4.73, 42.72], [-0.72, 0.26, 42.08], [-11.93, 4.73, 41.43], [-3.43, 3.29, 40.94], [-1.37, 1.88, 40.13], [-12.6, 3.47, 39.49], [-4.02, 4.73, 38.84], [-1.98, 0.43, 38.03], [-0.06, 4.73, 37.52], [-11.29, 0.28, 36.9], [-2.83, 1.74, 36.17], [-0.86, 3.17, 35.86], [-11.91, 1.91, 34.92], [-3.49, 0.72, 34.1], [-1.32, 5.14, 34.31], [-12.55, 0.31, 33.04], [-9.9, 4.74, 57.2], [-8.49, 0.61, 57.97], [-7.18, 5.02, 56.6], [-4.76, 0.31, 56.44], [-9.19, 1.77, 55.78], [-7.26, 3.38, 54.96], [-5.22, 1.85, 54.38], [-9.81, 0.45, 53.58], [-7.94, 4.73, 53.09], [-5.96, 0.26, 52.44], [-10.58, 1.88, 51.79], [-8.68, 3.29, 51.3], [-6.62, 1.88, 50.49], [-4.65, 3.47, 49.85], [-9.27, 4.73, 49.2], [-7.22, 0.43, 48.4], [-5.32, 4.73, 47.9], [-9.94, 3.11, 47.26], [-7.96, 1.88, 46.61], [-6.06, 3.29, 46.12], [-10.6, 4.73, 45.31], [-8.62, 0.61, 44.67], [-6.65, 4.73, 44.02], [-4.59, 0.43, 43.21], [-9.29, 1.87, 42.72], [-7.31, 3.11, 42.08], [-5.33, 1.88, 41.43], [-10.03, 0.43, 40.94], [-7.97, 4.73, 40.13], [-6.0, 0.61, 39.49], [-10.62, 1.87, 38.84], [-8.58, 3.29, 38.03], [-6.67, 1.88, 37.53], [-4.7, 3.14, 36.9], [-9.43, 4.59, 36.15], [-7.46, 0.32, 35.86], [-5.31, 4.78, 34.93], [-10.09, 3.57, 34.09], [-7.9, 2.3, 34.3], [-5.99, 3.25, 33.01]], "largest_force_eV_per_A": 0.025}, "notes_on_the_results": {"warnings": ["r²SCAN all but closes CuInSe₂'s gap, so its edges are less sure.", "In r²SCAN's narrower gaps the two crystals' bands overlap, so charge that passes between them may make the offsets too small."]}, "run_times": ["structure search with the learned potential PET-MAD and D3 (176 atoms): 265 s on 16 vCPUs (AMD EPYC).", "r²SCAN+rVV10 potentials and edges of a bulk crystal in our DFT code, 2 runs (6 to 8 atoms): 6 to 10 s each on 16 vCPUs (AMD EPYC).", "HSE06 band edges of a bulk crystal in our DFT code, 2 runs (6 to 8 atoms): 13 to 15 s each on 16 vCPUs (AMD EPYC).", "r²SCAN+rVV10 relaxation of a slab in our DFT code, 5 runs (80 to 176 atoms): 90 to 1,388 s each on 16 vCPUs (AMD EPYC).", "r²SCAN+rVV10 single point of a slab in our DFT code, 5 runs (80 to 176 atoms): 74 to 701 s each on 16 vCPUs (AMD EPYC, Intel Xeon)."]}